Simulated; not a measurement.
{"formula": "Ca10(AsO4)6Se", "space_group": "P-3", "property": "lattice thermal conductivity", "of": {"temperature_K": 300}, "method": {"name": "the phonons' Boltzmann equation with three-phonon, four-phonon and isotope scattering, and wave-like tunnelling between branches, on forces from r²SCAN", "program": "The DFT code, phono3py 4.13 and FourPhonon 1.3, with our own scripts for the force constants", "known_error": "In our test of r²SCAN near 300 K on 44 crystals that are bonded in three dimensions, it lay typically 13% above single crystals' measured values and 50% above polycrystals', and one in ten was off by a factor of 2."}, "notes": ["The crystal is taken as perfectly ordered, and any mixing of its elements on one kind of site, as in a solid solution, would usually lower the conductivity, and greatly if their masses differ widely.", "The conductivity is a mean over directions, for the perfect lattice as it is at 0 K, whether or not that survives to this temperature.", "The force constants were fitted to the forces in 48 randomly displaced supercells, with Born charges found by perturbation theory with r²SCAN.", "The strongest bonds set the cubic forces' share, which says little of a loosely held atom.", "The carriers' medians are weighted by the heat that each mode carries, and that of the free path needn't be the product of the other two. These medians follow whichever modes still carry the heat, so more scattering can raise them.", "Branches are counted from the lowest at each wavevector.", "The phonons' mesh has 125 wavevectors, and a listed mode's share of the heat is that of all its equivalent wavevectors together. The modes nearest Γ also stand for the longer waves that the mesh misses, so their shares, and those of the lowest frequencies, depend on the mesh. The four-phonon rates are sampled at random, so the lifetime and share of a mode that is scattered mostly that way can be far off.", "Tunnelling between branches is in the conductivity, and is left out of the shares of the heat and of the medians.", "An element's sites are numbered in the order in which the structure lists them.", "Wavevectors q are in the reciprocal axes of the conventional cell.", "The remaining notes are on the crystal's structure and ground state.", "The gap in r²SCAN is typically 20 to 30% too narrow, by our tests."], "structure": {"cell": {"a": 9.757, "c": 6.983}, "sites": [["Ca", "2d", "1/3", "2/3", 0.0012], ["Ca", "2d", "1/3", "2/3", 0.4845], ["Ca", "6g", 0.019, 0.2628, 0.2588], ["As", "6g", 0.025, 0.3995, 0.7513], ["O", "6g", 0.0712, 0.2932, 0.5997], ["O", "6g", 0.1005, 0.402, 0.9683], ["O", "6g", 0.1158, 0.5932, 0.6871], ["O", "6g", 0.1742, 0.688, 0.252], ["Se", "1a", 0, 0, 0]], "relaxed_in": "r²SCAN", "starting_structure": "a guess, made by putting other elements into another crystal's structure, and relaxing or resizing it with learned potentials"}, "values": {"conductivity_W_per_m_K": 1.4, "conductivity_by_axis_W_per_m_K": {"a": 1.3, "b": 1.3, "c": 1.5}, "isotopically_pure_conductivity_W_per_m_K": 1.4, "conductivity_in_100_nm_grains_W_per_m_K": 1.3, "conductivity_by_axis_within_one_100_nm_grain_W_per_m_K": {"a": 1.2, "b": 1.2, "c": 1.4}, "frequency_below_which_heat_is_carried_in_100_nm_grains_cm-1": {"50%": 65, "90%": 212}, "percent_of_heat_by_the_lowest_three_branches_in_100_nm_grains": 51, "lattice_thermal_diffusivity_mm2_per_s": 0.6, "isochoric_heat_capacity_MJ_per_m3_K": 2.25, "heat_carriers": {"median_free_path_nm": 5.8, "median_speed_km_per_s": 2.4, "median_lifetime_ps": 2.2, "percent_of_heat_capacity_that_carries_half_the_heat": 0.83}, "frequency_below_which_heat_is_carried_cm-1": {"50%": 58, "90%": 194}, "percent_of_heat_by_frequency_cm-1": {"0 to 50": 42, "50 to 100": 32, "100 to 150": 11, "150 to 200": 6, "200 to 250": 3, "250 to 300": 2, "over 300": 4}, "percent_of_heat_by_branch": {"1": 17, "2": 32, "3": 7, "4": 3, "5": 8, "6": 2, "7 to 123": 32}, "modes_that_carry_the_most_heat": [{"branch": 2, "at": "q = (1/5, 0, 0)", "equivalent_wavevectors": 6, "frequency_cm-1": 25, "speed_km_per_s": 3.0, "lifetime_ps": 14, "percent_of_heat": 9.5}, {"branch": 1, "at": "q = (1/5, 0, 0)", "equivalent_wavevectors": 6, "frequency_cm-1": 24, "speed_km_per_s": 2.9, "lifetime_ps": 11, "percent_of_heat": 7.0}, {"branch": 2, "at": "q = (0, 1/5, 1/5)", "equivalent_wavevectors": 6, "frequency_cm-1": 41, "speed_km_per_s": 3.2, "lifetime_ps": 5.5, "percent_of_heat": 4.4}, {"branch": 1, "at": "q = (0, 0, 1/5)", "equivalent_wavevectors": 2, "frequency_cm-1": 30, "speed_km_per_s": 3.1, "lifetime_ps": 11, "percent_of_heat": 3.7}, {"branch": 2, "at": "q = (0, 0, 1/5)", "equivalent_wavevectors": 2, "frequency_cm-1": 30, "speed_km_per_s": 3.1, "lifetime_ps": 11, "percent_of_heat": 3.7}, {"branch": 1, "at": "q = (1/5, 0, 1/5)", "equivalent_wavevectors": 6, "frequency_cm-1": 38, "speed_km_per_s": 2.6, "lifetime_ps": 5.3, "percent_of_heat": 2.8}, {"branch": 5, "at": "q = (0, 1/5, 1/5)", "equivalent_wavevectors": 6, "frequency_cm-1": 70, "speed_km_per_s": 4.1, "lifetime_ps": 2.2, "percent_of_heat": 2.8}, {"branch": 2, "at": "q = (1/5, 1/5, 0)", "equivalent_wavevectors": 6, "frequency_cm-1": 43, "speed_km_per_s": 2.9, "lifetime_ps": 5.6, "percent_of_heat": 2.8}], "heat_capacity_weighted_anharmonic_linewidth_percent_of_frequency": 3.8, "cubic_forces_at_classical_thermal_displacements_percent_of_harmonic": 15, "four_phonon_percent_of_heat_carrying_phonons_scattering": 18, "tunnelling_percent_of_conductivity": 45}, "ground_state": {"method": "r²SCAN", "program": "dft", "energy_above_hull_meV_per_atom": 0, "magnetic_order": "none"}, "notes_on_the_results": {"notes": ["The conductivity would be 17% higher without four-phonon scattering, and unchanged in the relaxation-time approximation.", "Our own correction for the longest sound waves, which phono3py's mesh samples poorly, gives 9% of the conductivity.", "The grains' walls are taken to scatter every phonon. The conductivity in grains includes 0.61 W/(m K) of tunnelling, which was calculated again with the walls' scattering added to the modes' widths. The values by axis within one grain include tunnelling.", "Tunnelling isn't calculated again for the mean values without four-phonon scattering and with one isotope of each element, but is held at 0.61 W/(m K).", "By the fitted force constants, the lowest optical mode at Γ is 54 cm⁻¹, with 45% of its kinetic energy on O (21% on O1 and 13% on O3), 27% on Ca (20% on Ca3) and 22% on As; and the lowest mode of the waves that double the cell, at L, is 41 cm⁻¹, with 51% of its kinetic energy on O (30% on O1), 22% on Ca (19% on Ca3), 15% on As and 12% on Se. A mode can be low because its atoms are heavy, so these shares needn't show which atom is held most loosely.", "A separate calculation of its harmonic spectrum, by frozen waves, found no imaginary mode at its own wavevectors."]}, "run_times": {"this_property": ["Drawing of randomly displaced supercells: 6 s on 4 vCPUs (AMD EPYC).", "r²SCAN single point, 52 runs: from 9 s (164 atoms, 1 k-point) to 50 s (205 atoms, 2 k-points) on 16 vCPUs, summing to 20 min.", "r²SCAN DFPT permittivity and Born charges with their ground state (41 atoms, 24 k-points, further k-points of its own for the field's response): 36 s on 16 vCPUs (AMD EPYC).", "phono3py and FourPhonon, phonon Boltzmann transport with three-phonon scattering and randomly sampled four-phonon processes, after a fit of force constants to given forces (41 atoms, 125 three-phonon q-points): 7.9 min on 16 vCPUs (AMD EPYC).", "Together these used 7.6 vCPU-hours."]}}